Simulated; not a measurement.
{"formula": "PSe2", "space_group": "C2/m", "property": "electric field gradients and quadrupole couplings", "method": {"name": "r²SCAN+rVV10", "program": "dft", "known_error": "In our tests on 74 crystals, 83 quadrupole couplings of various elements lay typically 10% from the measured ones, and within 25% four times in five, though small ones can be far off."}, "notes": ["The gradients are for atoms at rest. Vzz is the tensor's principal value of largest size. A site's number counts its element's sites in the structure's order."], "caution": "The crystal's structure or ground state is in some doubt; see the notes after the results.", "values": {"sites": {"P1": {"Vzz_1e21_V_per_m2": -6.77, "asymmetry": 0.09, "Vzz_axis": "towards a neighbouring Se"}, "P2": {"Vzz_1e21_V_per_m2": -6.5, "asymmetry": 0.12, "Vzz_axis": "along c (towards a neighbouring Se)"}, "Se1": {"Vzz_1e21_V_per_m2": 26.2, "asymmetry": 0.12}, "Se2": {"Vzz_1e21_V_per_m2": 28.5, "asymmetry": 0.01}, "Se3": {"Vzz_1e21_V_per_m2": 36.0, "asymmetry": 0.25}, "Se4": {"Vzz_1e21_V_per_m2": 36.9, "asymmetry": 0.11}}}, "structure": {"cell": {"a": 15.196, "b": 3.729, "c": 11.907, "beta": 123.01}, "sites": [["P", "4i", 0.1346, 0, 0.4491], ["P", "4i", 0.178, 0, 0.0494], ["Se", "4i", 0.1757, 0, 0.8572], ["Se", "4i", 0.2959, 0, 0.6433], ["Se", "4i", 0.4072, 0, 0.4336], ["Se", "4i", 0.467, 0, 0.0702]], "relaxed_in": "r²SCAN+rVV10", "starting_structure": "a guess, made by putting other elements into another crystal's structure, and relaxing or resizing it with learned potentials"}, "ground_state": {"method": "r²SCAN+rVV10", "program": "dft", "energy_above_hull_meV_per_atom": 117, "magnetic_order": "none"}, "notes_on_the_results": {"notes": ["By Löwdin's projections, P1's p orbital along the axis of Vzz holds 1.05 electrons, and the two across it 0.92 each on average; P2's p orbital along the axis of Vzz holds 1.04 electrons, and the two across it 0.92 each on average. These counts move charge from anions to cations, so they compare only between sites with like neighbours, and to about 0.03 electron. In our tests an imbalance of under 0.2 electron followed the gradient poorly.", "The remaining notes are on the crystal's structure and ground state.", "At its size, the gap in r²SCAN+rVV10 is typically 20 to 40% too narrow, by our tests, and can be under half the real one."]}, "run_times": {"this_property": ["r²SCAN+rVV10 single point with electric field gradients (12 atoms, 144 k-points): 8 s on 16 vCPUs (AMD EPYC).", "r²SCAN+rVV10 single point (12 atoms, 144 k-points): 11 s on 16 vCPUs (AMD EPYC).", "Together these used 5.1 vCPU-minutes."]}}